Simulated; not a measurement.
{"material": "Pm-3m BaMoO₃(110) on F-43m CdTe(110)", "family": "metals on semiconductors and insulators", "design": {"substrate": "CdTe", "film": "BaMoO3", "fit": 1}, "method": "One abrupt interface between two stoichiometric slabs in vacuum, at 0 K, with the film strained to the substrate. Indices are on the axes of each space group's standard setting. Each crystal was relaxed beforehand in r²SCAN+rVV10 in VASP. The learned potential PET-MAD ranked its faces and endings, and with D3 chose the arrangement, and but for magnetic metals and some other magnets set the film's thinning and inner displacements and each slab's far face, which DFT holds as they are. r²SCAN+rVV10 in our DFT code (PAW, 480 eV, dipole correction) relaxed up to 6 Å on each side of the interface, and the same atoms of each slab alone, for up to three pairs of endings. The values are those of the pair with the highest work of separation less the cost of its two cuts, which is the potential's less what the bare slabs gain in DFT. Band edges are those of the unstrained bulk crystals in HSE06, plus any spin–orbit shift from r²SCAN in VASP, lined up by the atoms' potentials in each slab's middle, and followed to the interface along any field there.", "check_against_measurements": {"summary": "The barriers were compared with published measurements on 249 pairs, whatever face was measured and with a pair's two barriers related by its measured gap, and were 0.45 eV off for electrons and 0.53 for holes (root mean square), with the largest misses on wide gaps. Their differences between two substrates under one metal beat predicting none, though for electrons only narrowly without the gaps of over 5 eV, but those between two metals on one substrate didn't: they were 0.44 eV off against 0.38, though 70% of those measured at 0.2 eV or more had the right sign. The works were compared with those of 62 pairs, mostly from liquid drops on ceramics or glass and then raised by 28% (the median by which the solid metals' calculated surface energies exceed their liquids' measured surface tensions), and were 0.76 J/m² too high on average, most of all on nitrides, SiC and diamond, and their differences were worse than predicting none (1.04 against 0.54 J/m²). The dipole is unchecked. Where two metals' barriers were calculated to differ by 0.65 eV or more, the measured difference was typically a third of that, so a ranking of metals is the calculation's, and may not hold in real contacts. The 25 electron barriers that were calculated at 0.6 eV or less, with 1.5 eV or more for holes, were 0.5 eV too low on average. About a fifth of the library was added after this comparison: most of its magnets, ordered alloys and semimetals, every crystal of over 24 atoms, and those with Pr, Nd or a noble gas. Eleven electron barriers with those metals, seven of them Cr's, were then 0.77 eV off, or 0.43 without Cr on BN, which was 2.2 eV too low. Three more were stopped unfinished.", "properties": {"electron barrier": {"bar": "missed, with an error in a change of substrate of 0.63 eV, against a bar of 0.40 and 1.31 for predicting no change", "least_change_taken_as_resolved": "0.65 eV"}, "hole barrier": {"bar": "missed, with an error in a change of substrate of 0.80 eV, against a bar of 0.40 and 1.71 for predicting no change", "least_change_taken_as_resolved": "0.8 eV"}}, "failed": {"a barrier's change between two metals on one substrate": "an error of 0.44 eV, against a bar of 0.40 and 0.38 for predicting no change", "work of separation": "an error in a change of 1.04 J/m², against a bar of 0.45 and 0.54 for predicting no change"}}, "known_limit": "Against measurements of liquid metals on crystals with a gap, this method's works of separation did worse than predicting no change. They are those of ideal, clean faces, and can be many times the measured ones, above all on diamond, SiC and nitrides. Our DFT code often warns that a k-mesh, which is shifted off Γ, lacks the crystal's symmetry. For 107 bulk crystals with that warning, the HSE06 gaps were within 0.1 eV of VASP's. Its effect on the slabs is untested.", "warnings": ["Nothing tests whether the two crystals would react, or whether this interface could be grown. Other faces, endings or oxygen contents can give very different values."], "caution": "Some of these results are doubtful; see the notes after them.", "substrate": {"formula": "CdTe", "space_group": "F-43m", "lattice_lengths_A": [6.527, 6.527, 6.527], "face": "(110)", "cells_in_the_ending": 1, "outer_planes_before_relaxing": "CdTe, CdTe at 2.3 Å", "hse06_gap_eV": 1.29, "r2scan_rvv10_gap_without_spin_orbit_coupling_eV": 1.17, "spin_orbit_coupling_included": true, "bare_ionisation_energy_eV": 5.45, "bare_electron_affinity_eV": 4.16}, "film": {"formula": "BaMoO3", "space_group": "Pm-3m", "lattice_lengths_A": [4.03, 4.03, 4.03], "face": "(110)", "cells_in_the_ending": 1, "outer_planes_before_relaxing": "O, BaMoO at 1.4 Å, O₂ at 2.8 Å", "note": "The lattice lengths are the unstrained crystal's, and the bare levels the strained film's.", "bare_work_function_eV": 3.52}, "fit": "4 cells of BaMoO₃(110) on 3 of CdTe(110), with [001] along [1-1-2], in 90.4 Å² and 160 atoms; the film is strained by −0.8% and −0.8% in the plane and +0.7% along its normal", "values": {"electron_barrier_eV": -0.24, "hole_barrier_eV": 1.53, "work_of_separation_J_per_m2": 0.62, "shortest_distance_across_A": 2.18, "interface_dipole_eV": -0.4}, "standard_errors": {"electron_barrier_eV": 0.24, "hole_barrier_eV": 0.24, "interface_dipole_eV": 0.24}, "definitions": {"electron_barrier_eV": "The substrate's conduction edge less the Fermi level.", "hole_barrier_eV": "The Fermi level less the substrate's valence edge.", "work_of_separation_J_per_m2": "The energy to part the interface into two relaxed slabs, with the film still strained.", "shortest_distance_across_A": "The shortest distance between an atom of the substrate and one of the film.", "interface_dipole_eV": "How far joining raises the film's levels against the substrate's, from where a common vacuum level puts them.", "standard_errors": "Rough allowances for tied endings, a field in a slab, charge in r²SCAN's bands or a semimetal's gap on the k-mesh. They aren't statistical, and leave out the method's own error."}, "search": ["the learned potential PET-MAD, with D3's dispersion, relaxed 32 placings, and has a work of separation of 0.67 J/m² for this one", "CdTe ends, before relaxing and in one cell of its face, in CdTe, CdTe at 2.3 Å", "BaMoO₃ ends, before relaxing and in one cell of its face, in O, BaMoO at 1.4 Å, O₂ at 2.8 Å"], "other_endings": [], "bonding": "shortest distance across 2.18 Å (O–Cd, the film's atom first); contacts within 1.17 times their covalent radii and 0.7 Å of both atoms' shortest: O–Cd 3.3 per nm² at 2.18–2.28 Å, Mo–Te 2.2 per nm² at 3.04–3.27 Å, Ba–Te 4.4 per nm² at 3.40–3.63 Å", "structure": {"cell_A": [[4.615, 6.527, 0.0], [-9.23, 6.527, 0.0], [0.0, 0.0, 50.4]], "symbols": "Cd Te Cd Te Cd Te Cd Te Cd Te Cd Te Cd Te Cd Te Cd Te Cd Te Cd Te Cd Te Cd Te Cd Te Cd Te Cd Te Cd Te Cd Te Cd Te Cd Te Cd Te Cd Te Cd Te Cd Te Cd Te Cd Te Cd Te Cd Te Cd Te Cd Te O Ba Mo O O O Ba Mo O O O Ba Mo O O O Ba Mo O O O Ba Mo O O O Ba Mo O O O Ba Mo O O O Ba Mo O O O Ba Mo O O O Ba Mo O O O Ba Mo O O O Ba Mo O O O Ba Mo O O O Ba Mo O O O Ba Mo O O O Ba Mo O O O Ba Mo O O O Ba Mo O O O Ba Mo O O O Ba Mo O O", "substrate_atoms": 60, "positions_from_the_learned_potential_A": [[-2.31, 10.26, 7.72], [-4.62, 11.57, 6.92], [-4.62, 6.46, 9.34], [-2.31, 8.11, 9.47], [-2.31, 9.79, 11.73], [-4.62, 11.42, 11.73], [-4.62, 13.05, 14.04], [-2.31, 8.16, 14.04], [-2.31, 9.79, 16.34], [-4.62, 11.42, 16.34], [-4.62, 6.53, 18.65], [-2.31, 8.16, 18.65], [-2.31, 9.79, 20.96], [-4.62, 11.42, 20.96], [-4.62, 6.53, 23.27], [-2.31, 8.16, 23.27], [-2.49, 9.78, 25.57], [-4.78, 11.43, 25.67], [-4.25, 6.1, 27.5], [-2.43, 8.22, 28.05], [2.3, 3.73, 7.72], [-0.0, 5.04, 6.92], [-4.62, 12.99, 9.34], [-6.93, 8.11, 9.47], [2.31, 3.26, 11.73], [0.0, 4.9, 11.73], [0.0, 6.53, 14.04], [-6.92, 8.16, 14.04], [2.31, 3.26, 16.34], [0.0, 4.9, 16.34], [0.0, 0.0, 18.65], [-6.92, 8.16, 18.65], [-6.92, 9.79, 20.96], [0.0, 4.9, 20.96], [0.0, 0.0, 23.27], [-6.92, 8.16, 23.27], [-6.82, 9.45, 25.83], [0.28, 4.96, 25.63], [-0.35, 0.56, 27.48], [-6.73, 7.4, 27.94], [-2.31, 3.73, 7.72], [-4.62, 5.04, 6.92], [-0.0, 6.46, 9.34], [2.3, 8.11, 9.47], [-2.31, 3.26, 11.73], [-4.62, 4.9, 11.73], [-4.62, 6.53, 14.04], [2.31, 8.16, 14.04], [-2.31, 3.26, 16.34], [-4.62, 4.9, 16.34], [0.0, 6.53, 18.65], [2.31, 8.16, 18.65], [-2.31, 3.26, 20.96], [-4.62, 4.9, 20.96], [0.0, 6.53, 23.27], [2.31, 8.16, 23.27], [-2.08, 3.56, 25.22], [-4.66, 4.65, 25.27], [0.13, 7.15, 27.35], [-2.45, 2.48, 27.78], [-4.42, 4.87, 43.48], [2.41, 7.39, 42.24], [-3.44, 4.18, 42.17], [0.15, 8.99, 42.13], [-2.11, 3.24, 40.77], [-4.4, 4.86, 40.63], [0.18, 8.96, 39.28], [-0.99, 2.45, 39.29], [2.47, 7.35, 39.31], [-4.44, 4.9, 37.85], [-2.14, 3.26, 37.85], [2.47, 7.34, 36.42], [-3.29, 4.08, 36.42], [0.17, 8.98, 36.41], [-2.15, 3.28, 34.96], [-4.45, 4.9, 35.0], [0.17, 8.97, 33.56], [-0.98, 2.45, 33.52], [2.46, 7.34, 33.56], [-4.39, 4.86, 32.15], [-2.1, 3.22, 32.06], [2.44, 7.29, 30.7], [-3.4, 4.11, 30.69], [0.13, 8.97, 30.71], [-4.46, 4.94, 29.39], [0.19, 1.61, 43.48], [-2.2, 10.65, 42.24], [-8.06, 7.45, 42.17], [-4.46, 12.25, 42.13], [-6.73, 6.51, 40.77], [0.22, 1.59, 40.63], [-4.43, 12.22, 39.28], [-5.61, 5.72, 39.29], [-2.14, 10.61, 39.31], [0.17, 1.63, 37.85], [-6.76, 6.53, 37.85], [-2.14, 10.61, 36.42], [-7.91, 7.34, 36.42], [-4.45, 12.24, 36.41], [-6.76, 6.53, 34.98], [0.15, 1.64, 35.0], [-4.43, 12.23, 33.56], [-5.6, 5.71, 33.55], [-2.13, 10.61, 33.52], [0.22, 1.56, 32.23], [-6.69, 6.52, 32.08], [-2.14, 10.67, 30.58], [-7.94, 7.44, 30.72], [-4.36, 12.22, 30.72], [0.01, 1.6, 29.56], [-2.12, 8.14, 43.48], [0.1, 4.12, 42.24], [-1.13, 7.45, 42.17], [-2.16, 5.72, 42.13], [0.2, 6.51, 40.77], [-2.09, 8.12, 40.63], [-2.12, 5.7, 39.28], [1.32, 5.72, 39.29], [0.16, 4.08, 39.31], [-2.14, 8.16, 37.85], [0.16, 6.53, 37.85], [0.17, 4.08, 36.42], [-0.99, 7.34, 36.42], [-2.14, 5.71, 36.41], [0.17, 6.52, 35.0], [-2.12, 8.15, 34.98], [-2.14, 5.69, 33.55], [1.3, 5.71, 33.57], [0.17, 4.08, 33.54], [-2.17, 8.18, 32.08], [0.12, 6.54, 32.17], [0.15, 4.06, 30.32], [-0.93, 7.27, 30.71], [-2.14, 5.68, 30.69], [0.22, 6.47, 29.45], [2.5, 4.87, 43.48], [-4.51, 7.39, 42.24], [-5.75, 10.71, 42.17], [-6.77, 8.99, 42.13], [-4.42, 9.77, 40.77], [2.52, 4.86, 40.63], [-6.74, 8.96, 39.28], [-3.3, 8.98, 39.29], [-4.45, 7.35, 39.31], [2.48, 4.9, 37.85], [-4.45, 9.79, 37.85], [-4.45, 7.34, 36.42], [-5.6, 10.61, 36.42], [-6.76, 8.98, 36.41], [-4.44, 9.79, 34.98], [2.47, 4.9, 34.99], [-6.75, 8.98, 33.58], [-3.28, 8.98, 33.52], [-4.44, 7.34, 33.55], [2.5, 4.9, 32.16], [-4.43, 9.79, 32.09], [-4.48, 7.38, 30.75], [-5.68, 10.7, 30.7], [-6.81, 9.03, 30.83], [2.8, 4.7, 29.2]], "relaxed_positions_A": [[-2.31, 10.26, 7.72], [-4.62, 11.57, 6.92], [-4.62, 6.46, 9.34], [-2.31, 8.11, 9.47], [-2.31, 9.79, 11.73], [-4.62, 11.42, 11.73], [-4.62, 13.05, 14.04], [-2.31, 8.16, 14.04], [-2.31, 9.79, 16.34], [-4.62, 11.42, 16.34], [-4.62, 6.53, 18.65], [-2.31, 8.16, 18.65], [-2.31, 9.79, 20.96], [-4.62, 11.42, 20.96], [-4.62, 6.53, 23.27], [-2.31, 8.16, 23.27], [-2.51, 9.79, 25.61], [-4.79, 11.43, 25.65], [-4.23, 6.02, 27.51], [-2.41, 8.16, 27.98], [2.3, 3.73, 7.72], [-0.0, 5.04, 6.92], [-4.62, 12.99, 9.34], [-6.93, 8.11, 9.47], [2.31, 3.26, 11.73], [0.0, 4.9, 11.73], [0.0, 6.53, 14.04], [-6.92, 8.16, 14.04], [2.31, 3.26, 16.34], [0.0, 4.9, 16.34], [0.0, 0.0, 18.65], [-6.92, 8.16, 18.65], [-6.92, 9.79, 20.96], [0.0, 4.9, 20.96], [0.0, 0.0, 23.27], [-6.92, 8.16, 23.27], [-6.82, 9.44, 25.9], [0.29, 4.94, 25.58], [-0.37, 0.47, 27.6], [-6.72, 7.35, 27.89], [-2.31, 3.73, 7.72], [-4.62, 5.04, 6.92], [-0.0, 6.46, 9.34], [2.3, 8.11, 9.47], [-2.31, 3.26, 11.73], [-4.62, 4.9, 11.73], [-4.62, 6.53, 14.04], [2.31, 8.16, 14.04], [-2.31, 3.26, 16.34], [-4.62, 4.9, 16.34], [0.0, 6.53, 18.65], [2.31, 8.16, 18.65], [-2.31, 3.26, 20.96], [-4.62, 4.9, 20.96], [0.0, 6.53, 23.27], [2.31, 8.16, 23.27], [-2.07, 3.54, 25.26], [-4.66, 4.62, 25.22], [0.15, 7.06, 27.4], [-2.47, 2.45, 27.78], [-4.41, 4.87, 43.49], [2.42, 7.38, 42.25], [-3.43, 4.18, 42.18], [0.16, 8.98, 42.14], [-2.1, 3.24, 40.78], [-4.39, 4.85, 40.64], [0.19, 8.95, 39.29], [-0.98, 2.45, 39.3], [2.48, 7.34, 39.32], [-4.44, 4.89, 37.86], [-2.14, 3.26, 37.86], [2.48, 7.34, 36.43], [-3.29, 4.07, 36.42], [0.17, 8.97, 36.42], [-2.16, 3.28, 34.97], [-4.46, 4.9, 35.01], [0.14, 8.99, 33.56], [-1.01, 2.47, 33.52], [2.45, 7.36, 33.56], [-4.4, 4.87, 32.18], [-2.12, 3.22, 32.05], [2.46, 7.27, 30.71], [-3.37, 4.09, 30.69], [0.12, 8.95, 30.72], [-4.49, 4.96, 29.41], [0.2, 1.6, 43.49], [-2.2, 10.65, 42.25], [-8.05, 7.44, 42.18], [-4.46, 12.24, 42.14], [-6.72, 6.5, 40.78], [0.23, 1.59, 40.64], [-4.42, 12.22, 39.29], [-5.6, 5.71, 39.3], [-2.13, 10.6, 39.32], [0.18, 1.63, 37.86], [-6.75, 6.52, 37.86], [-2.13, 10.6, 36.43], [-7.9, 7.34, 36.42], [-4.44, 12.23, 36.42], [-6.76, 6.53, 34.98], [0.15, 1.65, 35.01], [-4.44, 12.25, 33.55], [-5.62, 5.73, 33.54], [-2.15, 10.62, 33.52], [0.22, 1.56, 32.24], [-6.69, 6.53, 32.07], [-2.11, 10.67, 30.58], [-7.92, 7.42, 30.68], [-4.34, 12.22, 30.71], [-0.02, 1.61, 29.55], [-2.11, 8.13, 43.49], [0.11, 4.12, 42.25], [-1.12, 7.44, 42.18], [-2.15, 5.72, 42.14], [0.21, 6.5, 40.78], [-2.08, 8.11, 40.64], [-2.12, 5.69, 39.29], [1.33, 5.71, 39.3], [0.17, 4.08, 39.32], [-2.13, 8.15, 37.86], [0.17, 6.52, 37.86], [0.18, 4.07, 36.43], [-0.98, 7.34, 36.42], [-2.13, 5.71, 36.42], [0.16, 6.53, 35.01], [-2.13, 8.16, 34.99], [-2.16, 5.71, 33.55], [1.29, 5.72, 33.57], [0.15, 4.08, 33.54], [-2.18, 8.18, 32.09], [0.12, 6.54, 32.19], [0.16, 4.05, 30.37], [-0.92, 7.26, 30.74], [-2.13, 5.71, 30.7], [0.26, 6.42, 29.48], [2.51, 4.87, 43.49], [-4.5, 7.38, 42.25], [-5.74, 10.7, 42.18], [-6.76, 8.98, 42.14], [-4.41, 9.76, 40.78], [2.53, 4.85, 40.64], [-6.73, 8.95, 39.29], [-3.29, 8.97, 39.3], [-4.44, 7.34, 39.32], [2.49, 4.89, 37.86], [-4.44, 9.78, 37.86], [-4.44, 7.34, 36.43], [-5.59, 10.6, 36.42], [-6.75, 8.97, 36.42], [-4.45, 9.8, 34.98], [2.46, 4.9, 35.0], [-6.77, 8.99, 33.56], [-3.3, 8.99, 33.51], [-4.45, 7.36, 33.54], [2.51, 4.89, 32.18], [-4.44, 9.8, 32.08], [-4.47, 7.35, 30.74], [-5.66, 10.69, 30.69], [-6.79, 9.03, 30.76], [2.85, 4.78, 29.19]], "largest_force_eV_per_A": 0.058}, "notes_on_the_results": {"warnings": ["The Fermi level has reached r²SCAN's own conduction band, whose carriers hold it back, so the barriers are less sure. The edges are read just behind the relaxed atoms.", "A negative barrier's size isn't reliable, since the edges were corrected after the charge had settled, and the k-mesh misses the band's extremum. It means that there is little or no barrier, and that the other is about the gap.", "The joined cell has rearranged, moving an atom of O in BaMoO₃ by 3.0 Å, and another search could end elsewhere."]}, "run_times": ["structure search with the learned potential PET-MAD and D3 (160 atoms): 500 s on 16 vCPUs (AMD EPYC).", "r²SCAN+rVV10 potentials and edges of a bulk crystal in our DFT code (2 atoms): 4 s on 16 vCPUs (AMD EPYC).", "HSE06 band edges of a bulk crystal in our DFT code (2 atoms): 9 s on 16 vCPUs (AMD EPYC).", "r²SCAN+rVV10 relaxation of a slab in our DFT code, 3 runs (60 to 160 atoms): 63 to 693 s each on 16 vCPUs (AMD EPYC, Intel Xeon).", "r²SCAN+rVV10 single point of a slab in our DFT code (160 atoms): 450 s on 60 vCPUs (AMD EPYC).", "r²SCAN+rVV10 single point of a slab in our DFT code, 2 runs (60 to 100 atoms): 73 to 214 s each on 16 vCPUs (AMD EPYC, Intel Xeon)."]}